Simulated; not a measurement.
{"series": "Paramagnetic pairs with B on a site of Ga in zinc-blende GaAs, at the charge +1", "what_changes": "its partner (a small v is a vacancy)", "about": "These values are gathered from the members' own records, and the series may have further members that aren't given here. A pair of members is compared in the methods that have both. The methods disagree on it if two put it in opposite orders, each by more than any stated margin, and it's otherwise too close to tell if one is within that margin. Signs are counted likewise. A percentage is null where the mean size is within the margin. Agreement between methods doesn't show that they're right.", "quantities": [{"quantity": "the principal hyperfine coupling of ⁷⁵As, for the shell and along the axis where it's largest in HSE06, in MHz", "methods_and_checks": ["These are calculated by DFT in VASP, in HSE06, a dielectric-dependent PBE0, r²SCAN and PBEsol, all at HSE06's static structure, with no spin–orbit coupling. Even in the hybrids, a small isotropic part can be off by tens of per cent or more for that reason, as each record's tests on radicals show. Each cell has one k-point. For the same spin density a coupling goes as 1/S. Against measured couplings, HSE06's median error in size was 7% for nuclei other than transition-metal guests' own, which passed our check, and 39% for those, which missed it: d³ and d⁵ ions were too small, and the d⁷ and d⁸ ions of Co, Ni and Cu too large."], "members": [{"member": "As_Ga, S = 1/2", "HSE06": 2486.0, "DD-PBE0": 2277.0, "r²SCAN": 2386.0, "PBEsol": 2081.0}, {"member": "Ga_As, S = 1/2", "note": "its spin is spread widely", "HSE06": 94.2, "DD-PBE0": 85.0, "r²SCAN": 101.0, "PBEsol": 82.2}], "agreement": {"margin": 1.0, "all methods": {"on_each_member's_sign": {"agree": 2, "disagree": 0}, "on_each_pair's_order": {"agree": 1, "disagree": 0}}, "DD-PBE0 against HSE06": {"on_each_member's_sign": {"agree": 2, "disagree": 0}, "on_each_pair's_order": {"agree": 1, "disagree": 0}, "mean_difference": -109.0, "mean_absolute_difference_as_percent_of_the_mean_size": 8.5, "mean_absolute_difference_in_changes_between_members_as_percent_of_their_mean_size": 8.4}, "r²SCAN against HSE06": {"on_each_member's_sign": {"agree": 2, "disagree": 0}, "on_each_pair's_order": {"agree": 1, "disagree": 0}, "mean_difference": -46.6, "mean_absolute_difference_as_percent_of_the_mean_size": 4.1, "mean_absolute_difference_in_changes_between_members_as_percent_of_their_mean_size": 4.5}, "PBEsol against HSE06": {"on_each_member's_sign": {"agree": 2, "disagree": 0}, "on_each_pair's_order": {"agree": 1, "disagree": 0}, "mean_difference": -208.0, "mean_absolute_difference_as_percent_of_the_mean_size": 16.2, "mean_absolute_difference_in_changes_between_members_as_percent_of_their_mean_size": 16.4}}}, {"quantity": "the principal hyperfine coupling of ⁶⁹Ga, for the shell and along the axis where it's largest in HSE06, in MHz", "methods_and_checks": ["These are calculated by DFT in VASP, in HSE06, a dielectric-dependent PBE0, r²SCAN and PBEsol, all at HSE06's static structure, with no spin–orbit coupling. Even in the hybrids, a small isotropic part can be off by tens of per cent or more for that reason, as each record's tests on radicals show. Each cell has one k-point. For the same spin density a coupling goes as 1/S. Against measured couplings, HSE06's median error in size was 7% for nuclei other than transition-metal guests' own, which passed our check, and 39% for those, which missed it: d³ and d⁵ ions were too small, and the d⁷ and d⁸ ions of Co, Ni and Cu too large."], "members": [{"member": "As_Ga, S = 1/2", "note": "In PBEsol this coupling differs between the one k-point and a mesh by 21% of the larger.", "HSE06": 119.0, "DD-PBE0": 122.0, "r²SCAN": 125.0, "PBEsol": 128.0}, {"member": "Ga_As, S = 1/2", "note": "its spin is spread widely", "HSE06": 352.0, "DD-PBE0": 316.0, "r²SCAN": 316.0, "PBEsol": 291.0}], "agreement": {"margin": 1.0, "all methods": {"on_each_member's_sign": {"agree": 2, "disagree": 0}, "on_each_pair's_order": {"agree": 1, "disagree": 0}}, "DD-PBE0 against HSE06": {"on_each_member's_sign": {"agree": 2, "disagree": 0}, "on_each_pair's_order": {"agree": 1, "disagree": 0}, "mean_difference": -16.5, "mean_absolute_difference_as_percent_of_the_mean_size": 8.3, "mean_absolute_difference_in_changes_between_members_as_percent_of_their_mean_size": 16.7}, "r²SCAN against HSE06": {"on_each_member's_sign": {"agree": 2, "disagree": 0}, "on_each_pair's_order": {"agree": 1, "disagree": 0}, "mean_difference": -15.0, "mean_absolute_difference_as_percent_of_the_mean_size": 8.9, "mean_absolute_difference_in_changes_between_members_as_percent_of_their_mean_size": 18.0}, "PBEsol against HSE06": {"on_each_member's_sign": {"agree": 2, "disagree": 0}, "on_each_pair's_order": {"agree": 1, "disagree": 0}, "mean_difference": -26.0, "mean_absolute_difference_as_percent_of_the_mean_size": 14.9, "mean_absolute_difference_in_changes_between_members_as_percent_of_their_mean_size": 30.0}}}]}